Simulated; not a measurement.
{"material": "C2/m Al₂O₃(100) on Fd-3m ZnGa₂O₄(100)", "family": "junctions of semiconductors and insulators", "design": {"substrate": "ZnGa2O4", "film": "Al2O3 C2/m", "fit": 1}, "method": "One abrupt interface between two stoichiometric slabs in vacuum, at 0 K, with the film strained to the substrate. Indices are on the axes of each space group's standard setting. Each crystal was relaxed beforehand in r²SCAN+rVV10 in VASP. The learned potential PET-MAD ranked its faces and endings, and with D3 chose the arrangement, and but for magnetic metals and some other magnets set the film's thinning and inner displacements and each slab's far face, which DFT holds as they are. r²SCAN+rVV10 in our DFT code (PAW, 480 eV, dipole correction) relaxed up to 6 Å on each side of the interface, and the same atoms of each slab alone, for up to three pairs of endings. The values are those of the pair with the highest work of separation less the cost of its two cuts, which is the potential's less what the bare slabs gain in DFT. Band edges are those of the unstrained bulk crystals in HSE06, plus any spin–orbit shift from r²SCAN in VASP, lined up by the atoms' potentials in each slab's middle, and followed to the interface along any field there.", "check_against_measurements": {"summary": "The valence offsets were compared with published measurements on 103 pairs, whatever face was measured, and the conduction offsets on 40, many of them derived from measured gaps. They were 0.91 and 0.93 eV off (root mean square). Half of the valence offsets were within 0.38 eV, but 19 missed by over 1 eV, and the worst by 3.9 eV. Sorted afterwards, those with a face that is said to be made neutral by a partly filled plane, or with a warning of a field, did no better than predicting no change, and those with a gap of over 6 eV were about 1.2 eV off. The work and the dipole are unchecked. About a fifth of the library was added after this comparison: most of its magnets, ordered alloys and semimetals, every crystal of over 24 atoms, and those with Pr, Nd or a noble gas.", "properties": {"valence offset": {"bar": "missed, with a mean error in a change of 0.92 eV, against a bar of 0.35 and 1.76 for predicting no change", "least_change_taken_as_resolved": "0.95 eV"}, "conduction offset": {"bar": "missed, with a mean error in a change of 0.70 eV, against a bar of 0.35 and 1.42 for predicting no change", "least_change_taken_as_resolved": "0.95 eV"}}}, "known_limit": "Our DFT code often warns that a k-mesh, which is shifted off Γ, lacks the crystal's symmetry. For 107 bulk crystals with that warning, the HSE06 gaps were within 0.1 eV of VASP's. Its effect on the slabs is untested.", "warnings": ["Nothing tests how far the two crystals would react in time, or whether this interface could be grown. Other faces, endings or oxygen contents can give very different values."], "caution": "Some of these results are doubtful; see the notes after them.", "substrate": {"formula": "ZnGa2O4", "space_group": "Fd-3m", "lattice_lengths_A": [8.322, 8.322, 8.322], "face": "(100)", "cells_in_the_ending": 1, "outer_planes_before_relaxing": "GaO₂, Zn at 1.1 Å, Ga₂O₄ at 2.2 Å (the cut goes through a plane of Ga₂O₄, and leaves it partly filled, with GaO₂)", "on_the_relaxed_bare_face": "each element's outermost atom lies at a depth of 0.0 Å for O, 0.4 Å for Ga and 1.0 Å for Zn", "hse06_gap_eV": 4.42, "r2scan_rvv10_gap_without_spin_orbit_coupling_eV": 3.2, "spin_orbit_coupling_included": true, "bare_ionisation_energy_eV": 9.75, "bare_electron_affinity_eV": 5.33}, "film": {"formula": "Al2O3", "space_group": "C2/m", "lattice_lengths_A": [11.754, 2.903, 5.61], "face": "(100)", "cells_in_the_ending": 1, "outer_planes_before_relaxing": "AlO₂, Al at 0.9 Å, O₂ at 2.0 Å", "on_the_relaxed_bare_face": "each element's outermost atom lies at a depth of 0.0 Å for O and 0.3 Å for Al", "note": "The lattice lengths are the unstrained crystal's, and the bare levels the strained film's.", "hse06_gap_eV": 6.64, "r2scan_rvv10_gap_without_spin_orbit_coupling_eV": 5.57, "spin_orbit_coupling_included": false, "bare_ionisation_energy_eV": 7.9, "bare_electron_affinity_eV": 1.26}, "fit": "2 cells of Al₂O₃(100) on 1 of ZnGa₂O₄(100), with [001] along [011], in 34.6 Å² and 143 atoms; the film is strained by +4.9% and +1.4% in the plane and −3.4% along its normal", "values": {"valence_offset_eV": 2.28, "conduction_offset_eV": 4.5, "work_of_separation_J_per_m2": 1.53, "shortest_distance_across_A": 1.8, "interface_dipole_eV": 0.44, "alignment": "staggered (type II), with the lower conduction edge in ZnGa₂O₄ and the higher valence edge in Al₂O₃"}, "standard_errors": {}, "definitions": {"valence_offset_eV": "The film's valence edge less the substrate's.", "conduction_offset_eV": "The film's conduction edge less the substrate's.", "work_of_separation_J_per_m2": "The energy to part the interface into two relaxed slabs, with the film still strained.", "shortest_distance_across_A": "The shortest distance between an atom of the substrate and one of the film.", "interface_dipole_eV": "How far joining raises the film's levels against the substrate's, from where a common vacuum level puts them."}, "search": ["the learned potential PET-MAD, with D3's dispersion, relaxed 56 placings of 2 pairs of endings, and has a work of separation of 1.62 J/m² for this one", "ZnGa₂O₄ ends, before relaxing and in one cell of its face, in GaO₂, Zn at 1.1 Å, Ga₂O₄ at 2.2 Å (the cut goes through a plane of Ga₂O₄, and leaves it partly filled, with GaO₂)", "Al₂O₃ ends, before relaxing and in one cell of its face, in AlO₂, Al at 0.9 Å, O₂ at 2.0 Å"], "other_endings": ["in the same DFT with ZnGa₂O₄ ending in another arrangement of the same planes, which ranks 0.47 J/m² behind: valence offset +0.49 eV, conduction offset +2.71 eV, dipole −0.66 eV and work of separation 1.05 J/m², with a bare ionisation energy of 9.05 eV for ZnGa₂O₄ and Al–O nearest across (its joined cell's furthest atom, of Zn, moved 0.58 Å)"], "bonding": "shortest distance across 1.80 Å (O–Ga, the film's atom first); contacts within 1.17 times their covalent radii and 0.7 Å of both atoms' shortest: O–Ga 2.9 per nm² at 1.80 Å, Al–O 5.8 per nm² at 1.90 Å", "structure": {"cell_A": [[5.885, 0.0, 0.0], [0.0, 5.885, 0.0], [0.0, 0.0, 56.0]], "symbols": "O O Ga Zn O O Ga Ga O O Zn O O Ga Ga O O Zn O O Ga Ga O O Zn O O Ga Ga O O Zn O O Ga Ga O O Zn O O Ga Ga O O Zn O O Ga Ga O O Zn O O Ga Ga O O Zn Ga O O O O Al Al O O Al Al O O O O Al Al O O Al Al O O O O Al Al O O Al Al O O O O Al Al O O Al Al O O O O Al Al O O Al Al O O O O Al Al O O Al Al O O O O Al Al O O Al Al O O O O Al Al O O Al Al O O", "substrate_atoms": 63, "positions_from_the_learned_potential_A": [[4.22, 3.88, 7.5], [1.43, 2.68, 7.48], [5.84, 3.44, 7.85], [2.92, 3.0, 8.54], [5.83, 1.24, 9.64], [0.06, 4.54, 9.59], [4.43, 5.83, 9.79], [1.42, 0.06, 9.84], [2.9, 4.62, 9.85], [2.95, 1.31, 9.77], [0.01, 2.87, 10.77], [1.61, 0.03, 11.78], [4.27, 5.87, 11.75], [2.96, 1.48, 11.8], [2.93, 4.42, 11.82], [4.28, 2.95, 11.9], [1.61, 2.94, 11.9], [5.87, 0.0, 12.89], [2.94, 4.28, 13.8], [2.94, 1.61, 13.8], [1.47, 2.94, 13.89], [4.41, 2.94, 13.89], [-0.0, 1.61, 13.99], [-0.0, 4.28, 13.99], [2.94, -0.0, 14.93], [4.55, 2.94, 15.88], [1.34, 2.94, 15.88], [-0.0, 4.41, 15.97], [-0.0, 1.47, 15.97], [1.34, -0.0, 16.07], [4.55, -0.0, 16.07], [2.94, 2.94, 17.01], [-0.0, 1.34, 17.96], [-0.0, 4.55, 17.96], [4.41, -0.0, 18.05], [1.47, -0.0, 18.05], [2.94, 4.55, 18.15], [2.94, 1.34, 18.15], [0.0, 2.94, 19.09], [1.61, -0.0, 20.04], [4.28, -0.0, 20.04], [2.94, 1.47, 20.13], [2.94, 4.41, 20.13], [4.28, 2.94, 20.23], [1.61, 2.94, 20.23], [0.0, 0.0, 21.13], [2.94, 4.28, 22.15], [2.94, 1.61, 22.15], [1.48, 2.94, 22.2], [4.41, 2.94, 22.19], [0.03, 1.61, 22.26], [0.03, 4.27, 22.26], [2.98, 0.0, 23.3], [4.57, 2.94, 24.18], [1.25, 2.94, 24.27], [5.83, 4.44, 24.18], [5.83, 1.44, 24.19], [1.3, 5.88, 24.57], [4.65, 0.0, 24.29], [2.94, 2.94, 25.39], [2.14, 5.88, 26.3], [3.17, 4.43, 26.46], [3.17, 1.45, 26.47], [2.81, 4.41, 48.52], [0.31, 4.42, 48.5], [1.56, 0.0, 48.26], [4.5, 4.41, 47.78], [4.49, 5.88, 46.8], [1.58, 5.88, 46.45], [1.54, 4.41, 45.5], [4.58, 0.0, 44.93], [5.79, 4.41, 44.81], [3.2, 4.41, 44.75], [4.42, 5.88, 43.02], [1.8, 2.94, 42.93], [3.02, 4.41, 42.86], [0.16, 5.88, 42.2], [0.1, 4.41, 41.24], [3.13, 4.41, 41.03], [3.07, 5.88, 40.07], [0.21, 4.41, 39.41], [1.44, 0.0, 39.34], [4.7, 2.94, 39.25], [0.03, 4.41, 37.52], [3.29, 4.41, 37.42], [4.51, 5.88, 37.36], [1.66, 4.41, 36.7], [1.6, 5.88, 35.74], [4.62, 5.88, 35.52], [4.57, 4.41, 34.56], [1.71, 0.0, 33.9], [2.93, 4.41, 33.83], [0.31, 4.41, 33.74], [1.54, 5.88, 32.02], [4.79, 2.94, 31.95], [0.12, 4.41, 31.84], [3.16, 5.88, 31.16], [3.13, 4.41, 30.21], [0.25, 4.42, 30.03], [0.36, 2.94, 29.07], [3.32, 4.29, 28.33], [4.61, 2.94, 28.31], [1.98, 2.94, 28.34], [2.81, 1.47, 48.52], [0.31, 1.47, 48.5], [1.56, 2.94, 48.26], [4.5, 1.47, 47.78], [4.49, 2.94, 46.8], [1.58, 2.94, 46.45], [1.54, 1.47, 45.5], [4.58, 2.94, 44.93], [5.79, 1.47, 44.81], [3.2, 1.47, 44.75], [4.42, 2.94, 43.02], [1.8, 5.88, 42.93], [3.02, 1.47, 42.86], [0.16, 2.94, 42.2], [0.1, 1.47, 41.24], [3.13, 1.47, 41.03], [3.07, 2.94, 40.07], [0.21, 1.47, 39.41], [1.44, 2.94, 39.34], [4.7, 5.88, 39.25], [0.03, 1.47, 37.52], [3.29, 1.47, 37.42], [4.51, 2.94, 37.36], [1.66, 1.47, 36.7], [1.6, 2.94, 35.74], [4.62, 2.94, 35.52], [4.57, 1.47, 34.56], [1.71, 2.94, 33.9], [2.93, 1.47, 33.83], [0.31, 1.47, 33.74], [1.53, 2.94, 32.02], [4.79, 0.0, 31.94], [0.12, 1.47, 31.84], [3.16, 2.94, 31.17], [3.13, 1.47, 30.21], [0.25, 1.46, 30.03], [0.06, 5.88, 29.06], [3.32, 1.59, 28.33], [4.32, 5.88, 28.37], [1.47, 5.88, 28.0]], "relaxed_positions_A": [[4.22, 3.88, 7.5], [1.43, 2.68, 7.48], [5.84, 3.44, 7.85], [2.92, 3.0, 8.54], [5.83, 1.24, 9.64], [0.06, 4.54, 9.59], [4.43, 5.83, 9.79], [1.42, 0.06, 9.84], [2.9, 4.62, 9.85], [2.95, 1.31, 9.77], [0.01, 2.87, 10.77], [1.61, 0.03, 11.78], [4.27, 5.87, 11.75], [2.96, 1.48, 11.8], [2.93, 4.42, 11.82], [4.28, 2.95, 11.9], [1.61, 2.94, 11.9], [5.87, 0.0, 12.89], [2.94, 4.28, 13.8], [2.94, 1.61, 13.8], [1.47, 2.94, 13.89], [4.41, 2.94, 13.89], [0.0, 1.61, 13.99], [0.0, 4.28, 13.99], [2.94, 0.0, 14.93], [4.55, 2.94, 15.88], [1.34, 2.94, 15.88], [0.0, 4.41, 15.97], [0.0, 1.47, 15.97], [1.34, 0.0, 16.07], [4.55, 0.0, 16.07], [2.94, 2.94, 17.01], [0.0, 1.34, 17.96], [0.0, 4.55, 17.96], [4.41, 0.0, 18.05], [1.47, 0.0, 18.05], [2.94, 4.55, 18.15], [2.94, 1.34, 18.15], [0.0, 2.94, 19.09], [1.61, 0.0, 20.04], [4.28, 0.0, 20.04], [2.94, 1.47, 20.13], [2.94, 4.41, 20.13], [4.28, 2.94, 20.23], [1.61, 2.94, 20.23], [0.0, -0.0, 21.15], [2.93, 4.28, 22.13], [2.93, 1.6, 22.13], [1.48, 2.94, 22.22], [4.41, 2.94, 22.2], [0.03, 1.61, 22.26], [0.03, 4.27, 22.26], [2.95, 0.0, 23.31], [4.56, 2.94, 24.16], [1.24, 2.94, 24.26], [5.81, 4.44, 24.2], [5.81, 1.44, 24.2], [1.29, 5.88, 24.55], [4.64, -0.0, 24.24], [2.91, 2.94, 25.42], [2.19, 5.88, 26.28], [3.24, 4.45, 26.43], [3.24, 1.43, 26.43], [2.85, 4.41, 48.48], [0.34, 4.42, 48.46], [1.6, 0.0, 48.23], [4.53, 4.41, 47.75], [4.52, 5.88, 46.76], [1.61, 5.88, 46.42], [1.57, 4.41, 45.47], [4.61, 0.0, 44.9], [5.82, 4.41, 44.78], [3.23, 4.41, 44.71], [4.45, 5.88, 42.99], [1.83, 2.94, 42.9], [3.05, 4.41, 42.83], [0.19, 5.88, 42.17], [0.14, 4.41, 41.21], [3.16, 4.41, 40.99], [3.1, 5.88, 40.03], [0.25, 4.41, 39.37], [1.47, 0.0, 39.31], [4.73, 2.94, 39.21], [0.06, 4.41, 37.48], [3.32, 4.41, 37.39], [4.54, 5.88, 37.32], [1.69, 4.41, 36.66], [1.63, 5.88, 35.7], [4.65, 5.88, 35.49], [4.6, 4.41, 34.53], [1.74, 0.0, 33.87], [2.96, 4.41, 33.8], [0.34, 4.41, 33.71], [1.57, 5.88, 31.97], [4.83, 2.94, 31.89], [0.16, 4.41, 31.82], [3.19, 5.88, 31.13], [3.16, 4.41, 30.17], [0.29, 4.42, 29.99], [0.42, 2.94, 29.04], [3.38, 4.28, 28.32], [4.68, 2.94, 28.25], [2.03, 2.94, 28.28], [2.85, 1.47, 48.48], [0.34, 1.47, 48.46], [1.6, 2.94, 48.23], [4.53, 1.47, 47.75], [4.52, 2.94, 46.76], [1.61, 2.94, 46.42], [1.57, 1.47, 45.47], [4.61, 2.94, 44.9], [5.82, 1.47, 44.78], [3.23, 1.47, 44.71], [4.45, 2.94, 42.99], [1.83, 5.88, 42.9], [3.05, 1.47, 42.83], [0.19, 2.94, 42.17], [0.14, 1.47, 41.21], [3.16, 1.47, 40.99], [3.1, 2.94, 40.03], [0.25, 1.47, 39.37], [1.47, 2.94, 39.31], [4.73, 5.88, 39.21], [0.06, 1.47, 37.48], [3.32, 1.47, 37.39], [4.54, 2.94, 37.32], [1.69, 1.47, 36.66], [1.63, 2.94, 35.7], [4.65, 2.94, 35.49], [4.6, 1.47, 34.53], [1.74, 2.94, 33.87], [2.96, 1.47, 33.8], [0.34, 1.47, 33.71], [1.56, 2.94, 31.97], [4.83, -0.0, 31.87], [0.16, 1.47, 31.82], [3.2, 2.94, 31.16], [3.16, 1.48, 30.17], [0.29, 1.46, 29.99], [0.08, 5.88, 29.04], [3.38, 1.6, 28.32], [4.33, 5.88, 28.36], [1.41, 5.88, 27.91]], "largest_force_eV_per_A": 0.065}, "notes_on_the_results": {"warnings": ["ZnGa₂O₄'s bare levels, and so the dipole, are those of its partly filled plane, and may be far from a real surface's. So may the line-up, where the crystals hardly bond.", "The crystals have begun to react or mix, and the values include that. These atoms have lost at least half of their shortest bonds to their own crystal, and are bonded to the other: 1 O of Al₂O₃ (from Al to Ga)."]}, "run_times": ["structure search with the learned potential PET-MAD and D3 (143 atoms): 556 s on 16 vCPUs (AMD EPYC).", "r²SCAN+rVV10 potentials and edges of a bulk crystal in our DFT code, 2 runs (10 to 14 atoms): 4 to 5 s each on 16 vCPUs (AMD EPYC, Intel Xeon).", "HSE06 band edges of a bulk crystal in our DFT code, 2 runs (10 to 14 atoms): 18 to 27 s each on 16 vCPUs (Intel Xeon).", "r²SCAN+rVV10 relaxation of a slab in our DFT code, 5 runs (63 to 143 atoms): 46 to 306 s each on 16 vCPUs (AMD EPYC).", "r²SCAN+rVV10 single point of a slab in our DFT code, 5 runs (63 to 143 atoms): 19 to 86 s each on 16 vCPUs (AMD EPYC)."]}